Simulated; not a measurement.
{"material": "Fm-3m CaO(100) on R-3m MgAl₂Se₄(0001)", "family": "junctions of semiconductors and insulators", "design": {"substrate": "MgAl2Se4", "film": "CaO", "fit": 1}, "method": "One abrupt interface between two stoichiometric slabs in vacuum, at 0 K, with the film strained to the substrate. Indices are on the axes of each space group's standard setting. Each crystal was relaxed beforehand in r²SCAN+rVV10 in VASP. The learned potential PET-MAD ranked its faces and endings, and with D3 chose the arrangement, and but for magnetic metals and some other magnets set the film's thinning and inner displacements and each slab's far face, which DFT holds as they are. r²SCAN+rVV10 in our DFT code (PAW, 480 eV, dipole correction) relaxed up to 6 Å on each side of the interface, and the same atoms of each slab alone, for up to three pairs of endings. The values are those of the pair with the highest work of separation less the cost of its two cuts, which is the potential's less what the bare slabs gain in DFT. Band edges are those of the unstrained bulk crystals in HSE06, plus any spin–orbit shift from r²SCAN in VASP, lined up by the atoms' potentials in each slab's middle, and followed to the interface along any field there.", "check_against_measurements": {"summary": "The valence offsets were compared with published measurements on 103 pairs, whatever face was measured, and the conduction offsets on 40, many of them derived from measured gaps. They were 0.91 and 0.93 eV off (root mean square). Half of the valence offsets were within 0.38 eV, but 19 missed by over 1 eV, and the worst by 3.9 eV. Sorted afterwards, those with a face that is said to be made neutral by a partly filled plane, or with a warning of a field, did no better than predicting no change, and those with a gap of over 6 eV were about 1.2 eV off. The work and the dipole are unchecked. About a fifth of the library was added after this comparison: most of its magnets, ordered alloys and semimetals, every crystal of over 24 atoms, and those with Pr, Nd or a noble gas.", "properties": {"valence offset": {"bar": "missed, with a mean error in a change of 0.92 eV, against a bar of 0.35 and 1.76 for predicting no change", "least_change_taken_as_resolved": "0.95 eV"}, "conduction offset": {"bar": "missed, with a mean error in a change of 0.70 eV, against a bar of 0.35 and 1.42 for predicting no change", "least_change_taken_as_resolved": "0.95 eV"}}}, "known_limit": "Our DFT code often warns that a k-mesh, which is shifted off Γ, lacks the crystal's symmetry. For 107 bulk crystals with that warning, the HSE06 gaps were within 0.1 eV of VASP's. Its effect on the slabs is untested.", "warnings": ["Nothing tests how far the two crystals would react in time, or whether this interface could be grown. Other faces, endings or oxygen contents can give very different values."], "substrate": {"formula": "MgAl2Se4", "space_group": "R-3m", "lattice_lengths_A": [3.874, 3.874, 38.571], "face": "(0001)", "cells_in_the_ending": 1, "outer_planes_before_relaxing": "Se, Al at 1.1 Å", "on_the_relaxed_bare_face": "each element's outermost atom lies at a depth of 0.0 Å for Se, 1.1 Å for Al and 4.8 Å for Mg", "hse06_gap_eV": 1.96, "r2scan_rvv10_gap_without_spin_orbit_coupling_eV": 1.75, "spin_orbit_coupling_included": true, "bare_ionisation_energy_eV": 5.38, "bare_electron_affinity_eV": 3.43}, "film": {"formula": "CaO", "space_group": "Fm-3m", "lattice_lengths_A": [4.793, 4.793, 4.793], "face": "(100)", "cells_in_the_ending": 1, "outer_planes_before_relaxing": "CaO, CaO at 2.4 Å", "on_the_relaxed_bare_face": "each element's outermost atom lies at a depth of 0.0 Å for Ca and 0.0 Å for O", "note": "The lattice lengths are the unstrained crystal's, and the bare levels the strained film's.", "hse06_gap_eV": 5.31, "r2scan_rvv10_gap_without_spin_orbit_coupling_eV": 4.16, "spin_orbit_coupling_included": false, "bare_ionisation_energy_eV": 5.16, "bare_electron_affinity_eV": -0.16}, "fit": "8 cells of CaO(100) on 7 of MgAl₂Se₄(0001), with [01-1] along [10-10], in 91.0 Å² and 226 atoms; the film is strained by +0.0% and −1.0% in the plane and +0.5% along its normal", "values": {"valence_offset_eV": 0.28, "conduction_offset_eV": 3.63, "work_of_separation_J_per_m2": 0.33, "shortest_distance_across_A": 3.24, "interface_dipole_eV": 0.05, "alignment": "staggered (type II), with the lower conduction edge in MgAl₂Se₄ and the higher valence edge in CaO"}, "standard_errors": {}, "definitions": {"valence_offset_eV": "The film's valence edge less the substrate's.", "conduction_offset_eV": "The film's conduction edge less the substrate's.", "work_of_separation_J_per_m2": "The energy to part the interface into two relaxed slabs, with the film still strained.", "shortest_distance_across_A": "The shortest distance between an atom of the substrate and one of the film.", "interface_dipole_eV": "How far joining raises the film's levels against the substrate's, from where a common vacuum level puts them."}, "search": ["the learned potential PET-MAD, with D3's dispersion, relaxed 32 placings, and has a work of separation of 0.45 J/m² for this one", "MgAl₂Se₄ ends, before relaxing and in one cell of its face, in Se, Al at 1.1 Å", "CaO ends, before relaxing and in one cell of its face, in CaO, CaO at 2.4 Å"], "other_endings": [], "bonding": "shortest distance across 3.24 Å (Ca–Se, the film's atom first); contacts within 1.17 times their covalent radii and 0.7 Å of both atoms' shortest: Ca–Se 6.6 per nm² at 3.24–3.43 Å", "structure": {"cell_A": [[0.0, 6.71, 0.0], [-13.56, -3.355, 0.0], [0.0, 0.0, 56.0]], "symbols": "Se Al Se Mg Se Al Se Se Al Se Mg Se Al Se Se Al Se Mg Se Al Se Se Al Se Mg Se Al Se Se Al Se Mg Se Al Se Se Al Se Mg Se Al Se Se Al Se Mg Se Al Se Se Al Se Mg Se Al Se Se Al Se Mg Se Al Se Se Al Se Mg Se Al Se Se Al Se Mg Se Al Se Se Al Se Mg Se Al Se Se Al Se Mg Se Al Se Se Al Se Mg Se Al Se Ca O Ca O Ca O Ca O Ca O Ca O Ca O Ca O Ca O Ca O Ca O Ca O Ca O Ca O Ca O Ca O Ca O Ca O Ca O Ca O Ca O Ca O Ca O Ca O Ca O Ca O Ca O Ca O Ca O Ca O Ca O Ca O Ca O Ca O Ca O Ca O Ca O Ca O Ca O Ca O Ca O Ca O Ca O Ca O Ca O Ca O Ca O Ca O Ca O Ca O Ca O Ca O Ca O Ca O Ca O Ca O Ca O Ca O Ca O Ca O Ca O Ca O Ca O Ca O", "substrate_atoms": 98, "positions_from_the_learned_potential_A": [[-9.68, 1.1, 6.79], [-11.62, 2.22, 7.85], [-11.62, 2.24, 10.14], [-9.69, 1.12, 11.57], [-9.69, 3.36, 13.0], [-11.62, 0.0, 15.29], [-9.69, 1.12, 16.34], [-9.69, 3.36, 19.66], [-9.69, 1.12, 20.71], [-9.69, 1.12, 23.0], [-11.62, -0.0, 24.43], [-11.63, 2.23, 25.88], [-11.62, 2.22, 28.15], [-11.62, -0.01, 29.22], [-5.81, 1.1, 6.79], [-7.75, 2.22, 7.85], [-7.75, 2.24, 10.14], [-5.81, 1.12, 11.57], [-5.81, 3.36, 13.0], [-7.75, 0.0, 15.29], [-5.81, 1.12, 16.34], [-5.81, 3.36, 19.66], [-5.81, 1.12, 20.71], [-5.81, 1.12, 23.0], [-7.75, -0.0, 24.43], [-7.75, 2.23, 25.88], [-7.75, 2.22, 28.15], [-7.74, -0.02, 29.21], [-7.74, 4.46, 6.79], [-9.68, -1.13, 7.85], [-9.68, -1.12, 10.14], [-7.75, 4.47, 11.57], [-7.75, -0.0, 13.0], [-9.69, 3.36, 15.29], [-7.75, 4.47, 16.34], [-7.75, -0.0, 19.66], [-7.75, 4.47, 20.71], [-7.75, 4.47, 23.0], [-9.69, 3.36, 24.43], [-9.68, -1.12, 25.88], [-9.69, -1.14, 28.15], [-9.7, 3.34, 29.21], [-1.93, 1.1, 6.79], [-3.87, 2.22, 7.85], [-3.87, 2.24, 10.14], [-1.94, 1.12, 11.57], [-1.94, 3.36, 13.0], [-3.87, 0.0, 15.29], [-1.94, 1.12, 16.34], [-1.94, 3.36, 19.66], [-1.94, 1.12, 20.71], [-1.94, 1.12, 23.0], [-3.87, -0.0, 24.43], [-3.88, 2.24, 25.89], [-3.88, 2.22, 28.15], [-3.87, -0.02, 29.21], [-3.87, 4.46, 6.79], [-5.81, -1.13, 7.85], [-5.81, -1.12, 10.14], [-3.87, 4.47, 11.57], [-3.87, -0.0, 13.0], [-5.81, 3.36, 15.29], [-3.87, 4.47, 16.34], [-3.87, -0.0, 19.66], [-3.87, 4.47, 20.71], [-3.87, 4.47, 23.0], [-5.81, 3.36, 24.43], [-5.81, -1.12, 25.88], [-5.82, -1.14, 28.14], [-5.82, 3.34, 29.23], [-11.62, -2.25, 6.79], [-13.56, -1.13, 7.85], [-13.56, -1.12, 10.14], [-11.62, -2.24, 11.57], [-11.62, -0.0, 13.0], [-0.0, 0.0, 15.29], [-11.62, -2.24, 16.34], [-11.62, -0.0, 19.66], [-11.62, -2.24, 20.71], [-11.62, -2.24, 23.0], [0.0, 0.0, 24.43], [-13.56, -1.12, 25.88], [-0.0, 2.22, 28.15], [-0.01, 6.69, 29.21], [-13.56, 1.1, 6.79], [-1.93, 5.58, 7.85], [-1.94, 5.59, 10.14], [0.0, 4.47, 11.57], [-0.0, 6.71, 13.0], [-1.94, 3.36, 15.29], [-13.56, 1.12, 16.34], [-0.0, 6.71, 19.66], [0.0, 4.47, 20.71], [-13.56, 1.12, 23.0], [-1.94, 3.36, 24.43], [-1.94, 5.59, 25.87], [-1.94, 5.57, 28.14], [-1.94, 3.34, 29.23], [-5.35, 5.05, 49.21], [-3.65, 3.37, 49.17], [-3.65, 3.37, 46.83], [-5.35, 5.05, 46.82], [-5.35, 5.05, 44.44], [-3.65, 3.37, 44.44], [-3.65, 3.37, 42.03], [-5.35, 5.05, 42.03], [-5.35, 5.05, 39.62], [-3.65, 3.37, 39.62], [-3.65, 3.37, 37.21], [-5.35, 5.05, 37.21], [-5.35, 5.05, 34.81], [-3.65, 3.37, 34.83], [-3.65, 3.37, 32.42], [-5.35, 5.05, 32.5], [-5.35, 1.69, 49.21], [-3.65, 0.02, 49.17], [-3.65, 0.02, 46.83], [-5.35, 1.7, 46.82], [-5.35, 1.7, 44.44], [-3.65, 0.02, 44.44], [-3.65, 0.02, 42.03], [-5.35, 1.7, 42.03], [-5.35, 1.7, 39.62], [-3.65, 0.02, 39.62], [-3.65, 0.02, 37.21], [-5.35, 1.7, 37.21], [-5.35, 1.7, 34.81], [-3.65, 0.02, 34.84], [-3.66, 0.02, 32.43], [-5.35, 1.69, 32.5], [-8.74, -1.66, 49.21], [-7.04, 3.37, 49.17], [-7.04, 3.37, 46.83], [-8.74, -1.66, 46.82], [-8.74, -1.66, 44.44], [-7.04, 3.37, 44.44], [-7.04, 3.37, 42.03], [-8.74, -1.66, 42.03], [-8.74, -1.66, 39.62], [-7.04, 3.37, 39.62], [-7.04, 3.37, 37.21], [-8.74, -1.66, 37.21], [-8.74, -1.66, 34.81], [-7.04, 3.37, 34.83], [-7.03, 3.37, 32.42], [-8.74, -1.66, 32.5], [-8.74, 1.69, 49.21], [-7.04, 0.02, 49.17], [-7.04, 0.02, 46.83], [-8.74, 1.7, 46.82], [-8.74, 1.7, 44.44], [-7.04, 0.02, 44.44], [-7.04, 0.02, 42.03], [-8.74, 1.7, 42.03], [-8.74, 1.7, 39.62], [-7.04, 0.02, 39.62], [-7.04, 0.02, 37.21], [-8.74, 1.7, 37.21], [-8.74, 1.7, 34.81], [-7.05, 0.02, 34.83], [-7.05, 0.02, 32.43], [-8.74, 1.7, 32.5], [-12.13, -1.66, 49.21], [-10.43, 3.37, 49.17], [-10.43, 3.37, 46.83], [-12.13, -1.66, 46.82], [-12.13, -1.66, 44.44], [-10.43, 3.37, 44.44], [-10.43, 3.37, 42.03], [-12.13, -1.66, 42.03], [-12.13, -1.66, 39.62], [-10.43, 3.37, 39.62], [-10.43, 3.37, 37.21], [-12.13, -1.66, 37.21], [-12.13, -1.66, 34.81], [-10.43, 3.37, 34.83], [-10.42, 3.37, 32.42], [-12.13, -1.66, 32.5], [-12.13, 1.69, 49.21], [-10.43, 0.02, 49.17], [-10.43, 0.02, 46.83], [-12.13, 1.7, 46.82], [-12.13, 1.7, 44.44], [-10.43, 0.02, 44.44], [-10.43, 0.02, 42.03], [-12.13, 1.7, 42.03], [-12.13, 1.7, 39.62], [-10.43, 0.02, 39.62], [-10.43, 0.02, 37.21], [-12.13, 1.7, 37.21], [-12.13, 1.7, 34.81], [-10.44, 0.02, 34.83], [-10.45, 0.02, 32.42], [-12.13, 1.7, 32.5], [-1.96, 1.69, 49.21], [-0.26, 0.02, 49.17], [-0.26, 0.02, 46.83], [-1.96, 1.7, 46.82], [-1.96, 1.7, 44.44], [-0.26, 0.02, 44.44], [-0.26, 0.02, 42.03], [-1.96, 1.7, 42.03], [-1.96, 1.7, 39.62], [-0.26, 0.02, 39.62], [-0.26, 0.02, 37.21], [-1.96, 1.7, 37.21], [-1.96, 1.69, 34.81], [-0.26, 0.02, 34.84], [-0.26, 0.02, 32.43], [-1.96, 1.69, 32.51], [-1.96, 5.05, 49.21], [-0.26, 3.37, 49.17], [-0.26, 3.37, 46.83], [-1.96, 5.05, 46.82], [-1.96, 5.05, 44.44], [-0.26, 3.37, 44.44], [-0.26, 3.37, 42.03], [-1.96, 5.05, 42.03], [-1.96, 5.05, 39.62], [-0.26, 3.37, 39.62], [-0.26, 3.37, 37.21], [-1.96, 5.05, 37.21], [-1.96, 5.05, 34.81], [-0.26, 3.37, 34.83], [-0.27, 3.37, 32.42], [-1.96, 5.05, 32.5]], "relaxed_positions_A": [[-9.68, 1.1, 6.79], [-11.62, 2.22, 7.85], [-11.62, 2.24, 10.14], [-9.69, 1.12, 11.57], [-9.69, 3.36, 13.0], [-11.62, 0.0, 15.29], [-9.69, 1.12, 16.34], [-9.69, 3.36, 19.66], [-9.69, 1.12, 20.71], [-9.69, 1.12, 23.0], [-11.62, 0.0, 24.43], [-11.62, 2.24, 25.87], [-11.62, 2.21, 28.15], [-11.62, -0.02, 29.21], [-5.81, 1.1, 6.79], [-7.75, 2.22, 7.85], [-7.75, 2.24, 10.14], [-5.81, 1.12, 11.57], [-5.81, 3.36, 13.0], [-7.75, 0.0, 15.29], [-5.81, 1.12, 16.34], [-5.81, 3.36, 19.66], [-5.81, 1.12, 20.71], [-5.81, 1.12, 23.0], [-7.75, 0.0, 24.43], [-7.75, 2.24, 25.87], [-7.74, 2.22, 28.15], [-7.75, -0.02, 29.2], [-7.74, 4.46, 6.79], [-9.68, -1.13, 7.85], [-9.68, -1.12, 10.14], [-7.75, 4.47, 11.57], [-7.75, 0.0, 13.0], [-9.69, 3.36, 15.29], [-7.75, 4.47, 16.34], [-7.75, 0.0, 19.66], [-7.75, 4.47, 20.71], [-7.75, 4.47, 23.0], [-9.69, 3.36, 24.43], [-9.68, -1.12, 25.87], [-9.69, -1.14, 28.15], [-9.69, 3.34, 29.2], [-1.93, 1.1, 6.79], [-3.87, 2.22, 7.85], [-3.87, 2.24, 10.14], [-1.94, 1.12, 11.57], [-1.94, 3.36, 13.0], [-3.87, 0.0, 15.29], [-1.94, 1.12, 16.34], [-1.94, 3.36, 19.66], [-1.94, 1.12, 20.71], [-1.94, 1.12, 23.0], [-3.87, 0.0, 24.43], [-3.88, 2.24, 25.87], [-3.87, 2.21, 28.16], [-3.88, -0.02, 29.19], [-3.87, 4.46, 6.79], [-5.81, -1.13, 7.85], [-5.81, -1.12, 10.14], [-3.87, 4.47, 11.57], [-3.87, 0.0, 13.0], [-5.81, 3.36, 15.29], [-3.87, 4.47, 16.34], [-3.87, 0.0, 19.66], [-3.87, 4.47, 20.71], [-3.87, 4.47, 23.0], [-5.81, 3.36, 24.43], [-5.81, -1.12, 25.87], [-5.82, -1.14, 28.15], [-5.81, 3.34, 29.21], [-11.62, -2.25, 6.79], [-13.56, -1.13, 7.85], [-13.56, -1.12, 10.14], [-11.62, -2.24, 11.57], [-11.62, 0.0, 13.0], [0.0, 0.0, 15.29], [-11.62, -2.24, 16.34], [-11.62, 0.0, 19.66], [-11.62, -2.24, 20.71], [-11.62, -2.24, 23.0], [0.0, 0.0, 24.43], [-13.56, -1.12, 25.87], [-0.0, 2.22, 28.15], [-0.0, 6.69, 29.19], [-13.56, 1.1, 6.79], [-1.93, 5.58, 7.85], [-1.94, 5.59, 10.14], [0.0, 4.47, 11.57], [0.0, 6.71, 13.0], [-1.94, 3.36, 15.29], [-13.56, 1.12, 16.34], [0.0, 6.71, 19.66], [0.0, 4.47, 20.71], [-13.56, 1.12, 23.0], [-1.94, 3.36, 24.43], [-1.94, 5.59, 25.86], [-1.94, 5.57, 28.15], [-1.94, 3.34, 29.22], [-5.35, 5.05, 49.18], [-3.65, 3.37, 49.15], [-3.65, 3.38, 46.81], [-5.35, 5.06, 46.8], [-5.35, 5.06, 44.41], [-3.65, 3.38, 44.41], [-3.65, 3.38, 42.0], [-5.35, 5.06, 42.0], [-5.35, 5.06, 39.59], [-3.65, 3.38, 39.59], [-3.65, 3.38, 37.18], [-5.35, 5.06, 37.18], [-5.35, 5.06, 34.79], [-3.65, 3.38, 34.78], [-3.65, 3.38, 32.42], [-5.35, 5.06, 32.45], [-5.35, 1.7, 49.18], [-3.65, 0.02, 49.15], [-3.65, 0.02, 46.81], [-5.35, 1.7, 46.8], [-5.35, 1.7, 44.41], [-3.65, 0.02, 44.41], [-3.65, 0.02, 42.0], [-5.35, 1.7, 42.0], [-5.35, 1.7, 39.59], [-3.65, 0.02, 39.59], [-3.65, 0.02, 37.18], [-5.35, 1.7, 37.18], [-5.35, 1.7, 34.79], [-3.65, 0.02, 34.79], [-3.65, 0.02, 32.43], [-5.35, 1.7, 32.45], [-8.74, -1.66, 49.18], [-7.04, 3.37, 49.15], [-7.04, 3.38, 46.81], [-8.74, -1.66, 46.8], [-8.74, -1.66, 44.41], [-7.04, 3.38, 44.41], [-7.04, 3.38, 42.0], [-8.74, -1.66, 42.0], [-8.74, -1.66, 39.59], [-7.04, 3.38, 39.59], [-7.04, 3.38, 37.18], [-8.74, -1.66, 37.18], [-8.74, -1.66, 34.79], [-7.04, 3.38, 34.78], [-7.04, 3.38, 32.42], [-8.74, -1.65, 32.45], [-8.74, 1.7, 49.18], [-7.04, 0.02, 49.15], [-7.04, 0.02, 46.81], [-8.74, 1.7, 46.8], [-8.74, 1.7, 44.41], [-7.04, 0.02, 44.41], [-7.04, 0.02, 42.0], [-8.74, 1.7, 42.0], [-8.74, 1.7, 39.59], [-7.04, 0.02, 39.59], [-7.04, 0.02, 37.18], [-8.74, 1.7, 37.18], [-8.74, 1.7, 34.79], [-7.04, 0.02, 34.79], [-7.05, 0.02, 32.42], [-8.74, 1.7, 32.45], [-12.13, -1.66, 49.18], [-10.43, 3.37, 49.15], [-10.43, 3.38, 46.81], [-12.13, -1.66, 46.8], [-12.13, -1.66, 44.41], [-10.43, 3.38, 44.41], [-10.43, 3.38, 42.0], [-12.13, -1.66, 42.0], [-12.13, -1.66, 39.59], [-10.43, 3.38, 39.59], [-10.43, 3.38, 37.18], [-12.13, -1.66, 37.18], [-12.13, -1.66, 34.79], [-10.43, 3.38, 34.79], [-10.43, 3.38, 32.42], [-12.13, -1.66, 32.45], [-12.13, 1.7, 49.18], [-10.43, 0.02, 49.15], [-10.43, 0.02, 46.81], [-12.13, 1.7, 46.8], [-12.13, 1.7, 44.41], [-10.43, 0.02, 44.41], [-10.43, 0.02, 42.0], [-12.13, 1.7, 42.0], [-12.13, 1.7, 39.59], [-10.43, 0.02, 39.59], [-10.43, 0.02, 37.18], [-12.13, 1.7, 37.18], [-12.13, 1.7, 34.79], [-10.43, 0.02, 34.78], [-10.44, 0.02, 32.42], [-12.13, 1.7, 32.45], [-1.96, 1.7, 49.18], [-0.26, 0.02, 49.15], [-0.26, 0.02, 46.81], [-1.96, 1.7, 46.8], [-1.96, 1.7, 44.41], [-0.26, 0.02, 44.41], [-0.26, 0.02, 42.0], [-1.96, 1.7, 42.0], [-1.96, 1.7, 39.59], [-0.26, 0.02, 39.59], [-0.26, 0.02, 37.18], [-1.96, 1.7, 37.18], [-1.96, 1.7, 34.79], [-0.26, 0.02, 34.79], [-0.26, 0.02, 32.43], [-1.96, 1.7, 32.45], [-1.96, 5.05, 49.18], [-0.26, 3.37, 49.15], [-0.26, 3.38, 46.81], [-1.96, 5.06, 46.8], [-1.96, 5.06, 44.41], [-0.26, 3.38, 44.41], [-0.26, 3.38, 42.0], [-1.96, 5.06, 42.0], [-1.96, 5.06, 39.59], [-0.26, 3.38, 39.59], [-0.26, 3.38, 37.18], [-1.96, 5.06, 37.18], [-1.96, 5.06, 34.79], [-0.26, 3.38, 34.78], [-0.27, 3.38, 32.42], [-1.96, 5.06, 32.45]], "largest_force_eV_per_A": 0.039}, "run_times": ["structure search with the learned potential PET-MAD and D3 (226 atoms): 263 s on 16 vCPUs (AMD EPYC).", "r²SCAN+rVV10 potentials and edges of a bulk crystal in our DFT code, 2 runs (2 to 7 atoms): 4 to 10 s each on 16 vCPUs (AMD EPYC).", "HSE06 band edges of a bulk crystal in our DFT code, 2 runs (2 to 7 atoms): 9 to 10 s each on 16 vCPUs (AMD EPYC).", "r²SCAN+rVV10 relaxation of a slab in our DFT code, 3 runs (98 to 226 atoms): 236 to 2,778 s each on 16 vCPUs (Intel Xeon).", "r²SCAN+rVV10 single point of a slab in our DFT code, 3 runs (98 to 226 atoms): 96 to 1,150 s each on 16 vCPUs (Intel Xeon)."]}